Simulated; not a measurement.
{"property": "energy of slip along a plane", "host": "GaN", "host_structure": "wurtzite", "slip": "slip by 1/3[-1 2 -1 0] on (1 0 -1 0)", "condition": "2×10²⁰ free holes per cm³", "series": ["The slip by 1/3[-1 2 -1 0] on (1 0 -1 0) in wurtzite GaN, by free carriers"], "definition": "It's the generalised stacking-fault energy: the excess over the perfect crystal, for each unit of area, as the crystal above a plane slips on that below. Its highest value is the unstable fault energy, and isn't a dislocation's Peierls barrier. On the straight path the atoms and the cell relax only along the normal. Its second half mirrors its first. No atom relaxes along the vector, and the plane keeps its smallest cell, so a lower route may exist. Where the plane has unlike gaps between its layers of atoms, the curve is for one of them, which the structure shows. The carriers have a uniform background of opposite charge in place of dopants, in the neutral crystal's lattice. The smearing weakens their binding, and a deep level can draw only on the carriers of this short cell.", "method": "r²SCAN, with plane waves and PAW, in a leaning periodic cell of 32 atoms with no vacuum, and one slip plane in its 22 Å. The learned potential PET-MAD mapped 121 shifts, up to 1.1 Å to either side of the straight path, in the unstrained neutral crystal. It found no route over 4% lower, and r²SCAN's top fell by under 2% when it was shaken and freed sideways. The plane waves faded out smoothly about a cutoff of 510 eV, with Gaussian smearing of 0.1 eV, and energies are taken to zero width. It was relaxed on 12×7×1 k-points, and its energy is on 25×16×2 (generalised). The DFT code's search for lower electronic states ran on each final structure, and included magnetic ones. HSE06, PBEsol and LDA repeated the highest points as single points on r²SCAN's structures, at 480, 480 and 480 eV. The structures were scaled by 1.000 for PBEsol and 0.991 for LDA, which brings the pure host to that functional's own volume. HSE06 took the coarser mesh, and its energies add r²SCAN's change from that to the finer one. There is no spin–orbit coupling, and no vibration or temperature. Neighbours are listed out to 2.37 Å, or to 1.22 times the nearest one's distance if that is more.", "known_errors": "The energy of slip hasn't been checked against measurements. Cells half as long again moved six curves' tops by 0.3% on average. A search on a wider grid, with about four times the points, found no lower unbroken path for any of 20 curves drawn at random. The effect of strain or of carriers hasn't been checked against measurements.", "geometry_r2SCAN": {"vector_in_the_printed_cells_ang": [-3.184, 0.0, 0.0], "its_length_ang": 3.184, "gap_between_the_atomic_planes_ang": 1.838}, "straight_path": {"highest_energy_mJ_per_m2": {"r2SCAN": 2529, "HSE06": 2587, "PBEsol": 2360, "LDA": 2493}, "agreement": "The methods agree on the sign. They span 227, or 9% of their mean size.", "its_share_of_the_vector": 0.5, "steepest_slope_r2SCAN_GPa": 26.13, "curve_r2SCAN": {"share_of_the_vector": [0.083, 0.167, 0.25, 0.333, 0.417, 0.5], "energy_mJ_per_m2": [129, 508, 1100, 1783, 2328, 2529], "restoring_stress_GPa": [9.68, 18.75, 25.19, 24.81, 14.85, 0.0], "expansion_along_the_normal_ang": [0.0, 0.02, 0.05, 0.1, 0.15, 0.18], "shortest_distance_across_the_plane_ang": ["Ga–N 1.96", "N–Ga 1.99", "Ga–N 2.07", "N–Ga 2.20", "Ga–N 2.39", "N–Ga 2.57"]}, "at_the_highest_point_r2SCAN": {"on_the_coarser_mesh_mJ_per_m2": 2529, "nearest_inequivalent_atoms": [{"element": "Ga", "height_ang": -1.95, "neighbours_ang": "2 N at 1.955, 2 N at 1.980", "bader_charge_e": 1.64}, {"element": "N", "height_ang": -0.96, "neighbours_ang": "1 Ga at 1.955, 2 Ga at 1.980", "bader_charge_e": -1.63}, {"element": "N", "height_ang": 0.88, "neighbours_ang": "1 Ga at 1.955, 2 Ga at 1.980", "bader_charge_e": -1.63}, {"element": "Ga", "height_ang": 0.96, "neighbours_ang": "3 N at 1.957", "bader_charge_e": 1.63}, {"element": "Ga", "height_ang": 1.87, "neighbours_ang": "2 N at 1.955, 2 N at 1.980", "bader_charge_e": 1.64}, {"element": "N", "height_ang": 1.9, "neighbours_ang": "1 Ga at 1.944, 3 Ga at 1.957", "bader_charge_e": -1.63}], "cell_ang": [[3.184, 0.0, 0.0], [0.0, 5.184, 0.0], [-1.592, 0.0, 22.235]], "atoms_ang": ["Ga 0.000 5.184 0.832", "N 0.000 3.230 0.828", "Ga 1.592 2.592 1.747", "N 1.592 0.638 1.752", "Ga 1.592 5.184 3.590", "N 1.592 3.230 3.585", "Ga 0.000 2.592 4.500", "N 0.000 0.638 4.512", "Ga 0.000 5.184 6.351", "N 0.000 3.230 6.338", "Ga 1.592 2.592 7.250", "N 1.592 0.638 7.274", "Ga 1.592 5.184 9.122", "N 1.592 3.230 9.086", "Ga 0.000 2.592 10.030", "N 0.000 0.638 10.110", "Ga 1.592 5.184 12.027", "N 1.592 3.230 11.947", "Ga 0.000 2.592 12.935", "N 0.000 0.638 12.972", "Ga 0.000 5.184 14.808", "N 0.000 3.230 14.784", "Ga 1.592 2.592 15.706", "N 1.592 0.638 15.719", "Ga 1.592 5.184 17.557", "N 1.592 3.230 17.546", "Ga 0.000 2.592 18.468", "N 0.000 0.638 18.472", "Ga 0.000 5.184 20.311", "N 0.000 3.230 20.305", "Ga 1.592 2.592 21.226", "N 1.592 0.638 21.229"]}}, "perfect_crystal_r2SCAN": {"space_group": "P6_3mc (186)", "unstrained_cell_to_which_the_indices_refer": {"a_ang": 3.184, "b_ang": 3.184, "c_ang": 5.184, "alpha": 90.0, "beta": 90.0, "gamma": 120.0}, "bulk_modulus_at_fixed_shape_and_sites_GPa": 197, "unstrained_gap_eV": 2.37, "atoms": [{"element": "Ga", "neighbours_ang": "3 N at 1.946, 1 N at 1.953", "bader_charge_e": 1.67}, {"element": "N", "neighbours_ang": "3 Ga at 1.946, 1 Ga at 1.953", "bader_charge_e": -1.66}]}, "run_times": ["r²SCAN relaxation of the perfect crystal, in the DFT code (4 atoms): 12 s on 8 vCPUs (AMD EPYC).", "a search of paths of slip on the learned potential PET-MAD (20 atoms): 25 s on 16 vCPUs (AMD EPYC).", "r²SCAN single points of the perfect crystal, in the DFT code (32 atoms): 180 s on 8 vCPUs (AMD EPYC).", "r²SCAN relaxations and single points along a slip, in the DFT code, 7 runs (32 atoms): 140 to 242 s each on 16 vCPUs (AMD EPYC).", "HSE06 single points on r²SCAN's structures, in the DFT code (32 atoms): 24 s on one H200.", "PBEsol search for the perfect crystal's volume, in the DFT code (4 atoms): 4 s on 8 vCPUs (AMD EPYC).", "PBEsol single points on r²SCAN's structures, in the DFT code (32 atoms): 134 s on 16 vCPUs (AMD EPYC).", "LDA search for the perfect crystal's volume, in the DFT code (4 atoms): 4 s on 8 vCPUs (AMD EPYC).", "LDA single points on r²SCAN's structures, in the DFT code (32 atoms): 136 s on 16 vCPUs (AMD EPYC)."]}